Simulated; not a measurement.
{"formula": "Ni5Sn3", "space_group": "C2/c", "property": "Bader charges", "method": {"name": "r²SCAN, with Bader's analysis of the density", "program": "our DFT code", "known_error": "In our tests on over 100 crystals, our DFT code's and VASP's mean charges of an element differed by 0.01 e in the median, and by about 0.3 e at most, in perchlorates, where our DFT code's match a calculation with all the electrons."}, "notes": ["Sites are numbered by element in the order of the structure's list, and are given only where an element's atoms differ by 0.05 e or more.", "A Bader charge is not an oxidation state: in a salt it's usually smaller, and in an alloy it also counts how the atoms share the space.", "Our own script averages the atoms' charges, and gives any maximum of the density on a bond between two like atoms of a non-metal or metalloid to those atoms.", "Electrons between the atoms, as in an electride, count as an atom's unless the density has a maximum there.", "The values leave out spin–orbit coupling."], "values": {"mean_charges_e": {"Ni": -0.26, "Sn": 0.44}, "charges_of_unlike_sites_e": {"Ni1": -0.22, "Ni2": -0.23, "Ni3": -0.32}, "mean_basin_volumes_Å3": {"Ni": 12.4, "Sn": 17.4}}, "structure": {"cell": {"a": 11.14, "b": 7.124, "c": 6.656, "beta": 119.89}, "sites": [["Ni", "4c", 0.25, 0.25, 0], ["Ni", "8f", 0.0826, 0.2418, 0.1642], ["Ni", "8f", 0.1718, 0.0858, 0.5887], ["Sn", "4e", 0, 0.8942, 0.25], ["Sn", "8f", 0.148, 0.4327, 0.5504]], "relaxed_in": "r²SCAN", "starting_structure": "a guess, made by putting other elements into another crystal's structure, and relaxing or resizing it with learned potentials"}, "ground_state": {"method": "r²SCAN", "program": "our DFT code", "energy_above_hull_meV_per_atom": 21, "magnetic_order": "none"}, "run_times": {"this_property": ["Our DFT code, r²SCAN single point with Bader charges (16 atoms, 392 k-points): 38 s on 16 vCPUs (Intel Xeon)."]}}